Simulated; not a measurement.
{"film": "amorphous In–Zn oxide (In:Zn = 1:1)", "defect": "an oxygen vacancy", "series": "Oxygen vacancies in amorphous In–Zn oxide (In:Zn = 1:1), from site to site", "method": "Plane-wave PAW DFT in our DFT code, at the one k-point (¼, ¼, ¼) and at the film's own fixed lattice. r²SCAN found the structures, with the middle of a smooth cutoff at 330 eV in the searches and then at 540 eV. HSE06, DD-PBE0 and HISS are single points at those structures, at 510 eV. DD-PBE0 has 1/ε∞ = 0.248 of exact exchange, by the film's calculated ε∞, and HISS is a double range-separated hybrid. An even number of electrons was relaxed without spin, and then tested for a lower magnetic state in r²SCAN, but in the hybrids only at saddles with a narrow gap. \"HSE06, relaxed\" is no single point, but has each structure converged again in HSE06. At each charge DFT relaxed starting structures about the site, and for a full shell that stayed there a learned potential proposed more. The lowest form at the site was taken, which needn't be the lowest in the cell. Where hops were searched, it then settled, step by step, into any lower minimum that it reaches with its electrons kept, either over less than 0.2 eV or, if that minimum is no hop away, by a way no higher than its lowest hop. Values are for the settled form unless they say otherwise. A vacancy lies at that O site of the perfect film which is left over when all O are matched to those by the least movement, so it can move while trapped electrons stay on some of the same metals. An ionised one often settles at another site, and its main level then includes that move. Annealing, which wasn't done, would let an ionised one find lower sites and the glass close up further about it, and so raise its levels. A hop moves an O or H by over 1.5 Å to another site, or changes what an H is bonded to. It keeps any trapped electrons at every minimum and saddle on its way, and in r²SCAN has a barrier back of at least 0.15 eV. Its barrier is r²SCAN's highest saddle over the start, with no zero-point energy or correction for images. Where it has several, those within 0.1 eV of that one were tested too, and some lower ones, as where its prefactor is large. Its rate adds the waiting time over any of them that lengthens the wait by a quarter or more in some method. An untested one may still be the slowest. A rate is along that one way, and counts no time in any minimum but the start. A hop's end may fall further. A single hop may be undone, so these aren't the activation energies of diffusion. Climbing-image nudged elastic bands (NEBs) ran towards the likeliest neighbouring minima. A saddle was sought at each hump, and any that converged was relaxed down both sides, until saddles, or NEBs with no hump, joined the two ends, or a few rounds had run. The lowest hops found are given, with each sort of end in turn. Rates are from harmonic transition-state theory with quantum modes and no thermal expansion, times Skodje and Truhlar's tunnelling factor for a parabolic barrier. A prefactor is one saddle's rate divided by exp(−barrier/kT), so it includes the zero-point energy, which the barrier leaves out. Every method's rate has r²SCAN's prefactor, in which any other mode within 15 cm⁻¹ of zero counts as 15. The modes are the whole cell's, at the lower cutoff. Structures and charges are r²SCAN's. In, Ga and Zn count as bonded to O within 2.65, 2.35 and 2.5 Å, and to H within 2.45, 2.2 and 2.25. A bond to O is broken or made if it passes that by 0.15 Å on both sides. Coordinates are in Å from the O, the vacant site, the H or the middle of two H.", "film's_making": "The film is modelled by 7 cubic, periodic and stoichiometric cells of 162 atoms, with no surface and no hydrogen of their own. A learned potential cooled each from a melt, at 10 K/ps from 1,900 to 700 K, at no pressure. 5 more of this film's cells were dropped for beginning to crystallise. r²SCAN relaxed the cells to zero pressure, though a cube keeps a shear stress of about 1 GPa, and aged them: it put a vacancy (neutral, and +2) or a proton at each O, or a hydride beside each metal atom, relaxed, undid that and relaxed again, and kept any form that was over 0.04 eV lower with no O–O or metal–metal bond. A wider search can still find lower ones. A sputtered or ALD film isn't made so, and its structure may differ.", "known_errors": "At 34 sites r²SCAN's search was repeated with twice the effort and another seed. Of their 50 lowest barriers, 37 stayed within 0.05 eV. The rest moved by a median of 24%, and three several-fold, mostly as the defect began in another form. At the full cutoff and with opposite finite differences, 12 hops' r²SCAN prefactors moved by 0.08 of a decade (root mean square; 20%), but the harmonic approximation itself wasn't tested. Converged again in cells eight times as large, in r²SCAN at the lower cutoff, 61 barriers moved by 0.10 eV (root mean square; 12% of their mean), and most where the defect rearranges the film widely. Nine more had saddles whose filled level lay over r²SCAN's conduction edge or within 0.3 eV of it, and at least four of those ionised. Even with their electrons kept at the defect, the nine fell by 25% on average (17% in HSE06 at those structures), and two by over 75%. At the same structures, 31 r²SCAN barriers differed in VASP by 0.05 eV (root mean square; 6%). Against the RPA at the same structures, 36 barriers of defects with H were on average 12% lower in r²SCAN, and 7 to 8% in HSE06 and DD-PBE0, while HISS's scattered by 12%. For 24 of bare vacancies, the root mean square difference was 5% in HSE06 and DD-PBE0, 10% in r²SCAN and 14% in HISS. ", "lab_check": "We found no measured barrier or rate that is known to be this defect's, so these values are unchecked. Models of films' anneals and transistors' drift that were built on like calculations have missed their tests against measurements.", "cell": {"atoms": "In36 Zn36 O90", "side_Å": 12.77, "film's_density_g/cm³": 6.32}, "site": "cell 2, site 135 (In4), an O that was chosen at random, apart from its cell's others", "charges": [{"charge": "+2", "start": {"vacant_O_site_in_the_perfect_film,_which_isn't_the_chosen_one": {"its_metals_(and_how_many_O_each_has)": "Zn at 2.00 Å (5 O), In at 2.12 Å (5 O), In at 2.23 Å (6 O), In at 2.35 Å (5 O)", "Bader_charge_e": -1.29, "electron's_potential_energy_over_the_mean_at_O_eV": 0.08}}, "search": "19 relaxations at neighbouring places, 33 NEBs and 38 saddles", "hops": [{"hop": "the vacancy moves", "saddles_on_the_way": 2, "film's_change": {"furthest_move": "O by 1.68 Å", "move_over_0.5_Å": "6 O, 1 Zn and 1 In", "bonds_broken": "3 In–O and 1 Zn–O", "bonds_made": "4 In–O and 1 Zn–O"}, "saddle": {"its_unstable_mode_moves_most": "O", "moving_O's_metals": "In at 2.09 Å (5 O), In at 2.16 Å (5 O), In at 2.32 Å (5 O)", "atoms_within_3.5_Å_of_the_moving_O_xyz": "O 0.00 0.00 0.00; In 0.45 -0.66 1.93; In 0.53 -0.05 -2.09; In -0.44 2.28 -0.07; O -0.59 1.72 -2.11; In -2.49 -1.22 0.25; O -0.78 2.04 1.92; O 2.65 -0.86 1.00; In 2.84 1.25 0.49; O -1.69 -0.79 2.54; O -2.43 -0.94 -1.84; O -3.17 0.72 0.53; O 1.60 2.90 -0.07; O 2.20 -1.28 -2.15; Zn 2.70 -2.10 -0.50", "imaginary_wavenumber_cm⁻¹": 82}, "end": {"metals_about_the_emptied_site": "In4"}, "end_over_the_start_eV": {"r²SCAN": 0.13, "HSE06": 0.16, "DD-PBE0": 0.16, "HISS": 0.1, "HSE06, relaxed": 0.16}, "barrier_eV": {"r²SCAN": 0.39, "HSE06": 0.45, "DD-PBE0": 0.45, "HISS": 0.45, "HSE06, relaxed": 0.44}, "barrier's_range_across_methods": {"eV": 0.06, "percent_of_their_mean": 13}, "zero-point_change_eV": 0.01, "rates": {"100 °C": {"prefactor_THz": 1.2, "log10_of_the_rate_per_second": {"r²SCAN": 6.8, "HSE06": 6.0, "DD-PBE0": 6.0, "HISS": 6.0, "HSE06, relaxed": 6.2}, "range_in_decades": 0.7}, "250 °C": {"prefactor_THz": 1.3, "log10_of_the_rate_per_second": {"r²SCAN": 8.3, "HSE06": 7.8, "DD-PBE0": 7.8, "HISS": 7.8, "HSE06, relaxed": 7.9}, "range_in_decades": 0.5}, "400 °C": {"prefactor_THz": 1.3, "log10_of_the_rate_per_second": {"r²SCAN": 9.2, "HSE06": 8.7, "DD-PBE0": 8.8, "HISS": 8.8, "HSE06, relaxed": 8.8}, "range_in_decades": 0.4}}}, {"hop": "the vacancy moves", "saddles_on_the_way": 2, "at_the_highest": "a rearrangement on the way", "film's_change": {"furthest_move": "O by 1.57 Å", "move_over_0.5_Å": "2 O", "bonds_broken": "2 In–O and 1 Zn–O", "bonds_made": "5 In–O"}, "saddle": {"its_unstable_mode_moves_most": "O", "moving_O's_metals": "Zn at 1.94 Å (4 O), Zn at 1.96 Å (4 O), In at 2.55 Å (6 O)", "atoms_within_3.5_Å_of_the_moving_O_xyz": "O 0.00 0.00 0.00; Zn -1.61 1.08 -0.03; Zn 1.27 -1.44 -0.40; In 1.09 0.83 -2.16; In 0.55 1.27 2.27; In -1.53 -1.57 1.63; O 2.66 -0.22 -1.04; O -2.80 0.00 1.10; O -1.30 2.43 1.48; O 2.06 2.10 1.12; O -1.85 -2.60 -0.38; O -0.94 0.07 3.12; O 0.68 -2.92 -1.64; O 0.45 -0.86 -3.33; In -1.19 -2.14 -2.49", "imaginary_wavenumber_cm⁻¹": 156}, "end": {"metals_about_the_emptied_site": "In2Zn2"}, "end_over_the_start_eV": {"r²SCAN": 0.25, "HSE06": 0.34, "DD-PBE0": 0.34, "HISS": 0.42, "HSE06, relaxed": 0.31}, "barrier_eV": {"r²SCAN": 0.52, "HSE06": 0.69, "DD-PBE0": 0.68, "HISS": 0.87, "HSE06, relaxed": 0.67}, "barrier's_range_across_methods": {"eV": 0.36, "percent_of_their_mean": 52}, "zero-point_change_eV": -0.06, "rates": {"100 °C": {"prefactor_THz": 130.0, "log10_of_the_rate_per_second": {"r²SCAN": 7.1, "HSE06": 4.8, "DD-PBE0": 4.9, "HISS": 2.3, "HSE06, relaxed": 5.1}, "range_in_decades": 4.8}, "250 °C": {"prefactor_THz": 100.0, "log10_of_the_rate_per_second": {"r²SCAN": 9.0, "HSE06": 7.4, "DD-PBE0": 7.4, "HISS": 5.6, "HSE06, relaxed": 7.6}, "range_in_decades": 3.4}, "400 °C": {"prefactor_THz": 92.0, "log10_of_the_rate_per_second": {"r²SCAN": 10.1, "HSE06": 8.8, "DD-PBE0": 8.8, "HISS": 7.4, "HSE06, relaxed": 9.0}, "range_in_decades": 2.7}}}, {"hop": "the vacancy moves", "saddles_on_the_way": 2, "film's_change": {"furthest_move": "O by 2.20 Å", "move_over_0.5_Å": "4 O", "bonds_broken": "2 In–O and 1 Zn–O", "bonds_made": "2 In–O and 1 Zn–O"}, "saddle": {"its_unstable_mode_moves_most": "O", "moving_O's_metals": "In at 2.01 Å (5 O), In at 2.06 Å (5 O)", "atoms_within_3.5_Å_of_the_moving_O_xyz": "O 0.00 0.00 0.00; In 0.77 1.85 -0.19; In -1.50 -1.12 -0.87; O 2.46 1.18 1.03; O -2.35 -1.48 0.97; O -2.64 0.61 -1.36; O -0.38 -2.96 -0.60; In 1.66 -2.68 -0.29; In -1.94 -0.20 2.52; In 1.92 -0.26 2.54; O -1.16 2.93 -1.01; Zn -1.45 1.60 -2.56; O 2.11 -2.13 1.57; Zn 1.34 -0.83 -3.01; O -0.08 -0.62 3.37", "imaginary_wavenumber_cm⁻¹": 115}, "end": {"metals_about_the_emptied_site": "In4"}, "end_over_the_start_eV": {"r²SCAN": 0.18, "HSE06": 0.15, "DD-PBE0": 0.15, "HISS": 0.15, "HSE06, relaxed": 0.14}, "barrier_eV": {"r²SCAN": 0.67, "HSE06": 0.61, "DD-PBE0": 0.61, "HISS": 0.57, "HSE06, relaxed": 0.6}, "barrier's_range_across_methods": {"eV": 0.1, "percent_of_their_mean": 17}, "zero-point_change_eV": 0.01, "rates": {"100 °C": {"prefactor_THz": 11.0, "log10_of_the_rate_per_second": {"r²SCAN": 4.0, "HSE06": 4.8, "DD-PBE0": 4.8, "HISS": 5.4, "HSE06, relaxed": 4.9}, "range_in_decades": 1.4}, "250 °C": {"prefactor_THz": 12.0, "log10_of_the_rate_per_second": {"r²SCAN": 6.6, "HSE06": 7.2, "DD-PBE0": 7.2, "HISS": 7.6, "HSE06, relaxed": 7.3}, "range_in_decades": 1.0}, "400 °C": {"prefactor_THz": 13.0, "log10_of_the_rate_per_second": {"r²SCAN": 8.1, "HSE06": 8.6, "DD-PBE0": 8.5, "HISS": 8.9, "HSE06, relaxed": 8.6}, "range_in_decades": 0.8}}}]}, {"charge": "0", "start": {"vacant_O_site_in_the_perfect_film": {"its_metals_(and_how_many_O_each_has)": "In at 2.10 Å (5 O), In at 2.14 Å (6 O), In at 2.17 Å (5 O), In at 2.18 Å (5 O)", "Bader_charge_e": -1.28, "electron's_potential_energy_over_the_mean_at_O_eV": -0.31}, "trapped_electrons": {"of_the_highest_filled_level": "In with 4 O has 15% (and gains 0.54 e), In with 5 O has 7% (and gains 0.24 e)", "closest_of_those_metals": "In–In at 3.23 Å, against 3.60 in the perfect film"}}, "search": "12 relaxations at neighbouring places, 11 NEBs and 7 saddles", "ionising": "It can give electrons to the conduction band. In r²SCAN the lowest such way found has its top 0.00 eV over the start. That is only an upper bound, and has no rate, since the band lies well over its true edge at this k-point.", "hops": "None with a converged saddle and its electrons trapped all the way was found within about 3.5 eV, which doesn't show that there is none."}], "note_on_the_runs": "A run of rough relaxations has up to four, with the time of all and the steps of the longest.", "run_times": ["rough r²SCAN relaxations of a search, in our DFT code, 10 runs (161 atoms): 68 to 399 s each on 8 vCPUs (AMD EPYC).", "rough r²SCAN bands, with their saddles and descents, in our DFT code, 44 runs (161 atoms): 169 to 1,362 s each on 8 vCPUs (AMD EPYC, Intel Xeon).", "r²SCAN saddle search and single point, in our DFT code, 3 runs (161 atoms): 258 to 329 s each on 8 vCPUs (AMD EPYC).", "single points in HSE06, DD-PBE0, HISS, with the search for lower states, in our DFT code, 6 runs (161 atoms): 36 to 61 s each on one H200.", "HSE06 saddle search and single point, in our DFT code, 3 runs (161 atoms): 26 to 30 s each on one H200.", "r²SCAN relaxation and single point, in our DFT code, 4 runs (161 atoms): 209 to 343 s each on 8 vCPUs (AMD EPYC).", "HSE06 relaxation and single point, in our DFT code, 3 runs (161 atoms): 18 to 25 s each on one H200.", "the whole cell's rough r²SCAN force constants, by finite differences, in our DFT code, 4 runs (161 atoms): 153 to 181 s each on one H200."]}